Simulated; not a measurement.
{"series": "Local modes of C_B–N_B in bulk hexagonal BN, by charge", "what_changes": "the charge", "about": "These values are gathered from the members' own records, and the series may have further members that aren't given here. A pair of members is compared in the methods that have both. The methods disagree on it if two put it in opposite orders, each by more than any stated margin, and it's otherwise too close to tell if one is within that margin. Signs are counted likewise. A percentage is null where the mean size is within the margin. Agreement between methods doesn't show that they're right.", "quantities": [{"quantity": "the harmonic wavenumber of the highest local vibrational mode of the defect's light atoms and their neighbours, in cm⁻¹", "methods_and_checks": ["Plane-wave PAW DFT in VASP, by finite displacements, in cells of 64 to 224 sites. Each method relaxes the defect itself, on one fixed lattice. A mode counts as local only outside the host's phonon bands, so a defect with none may still vibrate faster than one whose mode lies in a gap between them. Another method's value is for the mode that is highest in r²SCAN, though it may not be that method's own highest. It's r²SCAN's value times their ratio, which may be from a smaller cell or fewer k-points. A small v is a vacancy. For modes of heavier atoms, r²SCAN passed a check against 45 measured lines in semiconductors, with none in an oxide. It found no mode for one. Its harmonic values of the rest were 2.0% off on average and 9% at worst, and its changes between defects in one host were 8% off, with the right sign in 269 of the 270 that were over 3%. HSE06 was about 2% off, and PBEsol and RPBE 3 to 4% too low."], "members": [{"member": "-1", "note": "In r²SCAN it lies 3% above the host's phonon bands, but so near them that the longest longitudinal optical waves, which the cell lacks, may reach it. The light atom with the largest share is C (50%), which is nearest to N at 1.28 Å and N at 1.42 Å. Its form may be metastable in r²SCAN.", "r²SCAN": 1592.0, "HSE06": 1638.0, "PBEsol": 1553.0, "RPBE": 1552.0}, {"member": "0", "note": "In r²SCAN it lies 4% above the host's phonon bands, but so near them that the longest longitudinal optical waves, which the cell lacks, may reach it. The light atom with the largest share is C (48%), which is nearest to N at 1.28 Å and N at 1.40 Å.", "r²SCAN": 1609.0, "HSE06": 1651.0, "PBEsol": 1571.0, "RPBE": 1573.0}], "agreement": {"margin": 10.0, "all methods": {"on_each_member's_sign": {"agree": 2, "disagree": 0}, "on_each_pair's_order": {"agree": 1, "disagree": 0}}, "HSE06 against r²SCAN": {"on_each_member's_sign": {"agree": 2, "disagree": 0}, "on_each_pair's_order": {"agree": 1, "disagree": 0}, "mean_difference": 44.0, "mean_absolute_difference_as_percent_of_the_mean_size": 2.7, "mean_absolute_difference_in_changes_between_members_as_percent_of_their_mean_size": 23.5}, "PBEsol against r²SCAN": {"on_each_member's_sign": {"agree": 2, "disagree": 0}, "on_each_pair's_order": {"agree": 1, "disagree": 0}, "mean_difference": -38.5, "mean_absolute_difference_as_percent_of_the_mean_size": 2.4, "mean_absolute_difference_in_changes_between_members_as_percent_of_their_mean_size": 5.9}, "RPBE against r²SCAN": {"on_each_member's_sign": {"agree": 2, "disagree": 0}, "on_each_pair's_order": {"agree": 1, "disagree": 0}, "mean_difference": -38.0, "mean_absolute_difference_as_percent_of_the_mean_size": 2.4, "mean_absolute_difference_in_changes_between_members_as_percent_of_their_mean_size": 23.5}}}]}